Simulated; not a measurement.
{"reaction": "Al(CH3)2Cl + SiH2Cl2 → AlH(CH3)Cl + SiHCl2CH3", "what": "Exchange of ligands in the gas: CH3 on Al changes places with H on the Si of SiH2Cl2.", "about": "One reaction of two uncharged molecules in the gas. The first is a precursor for atomic layer or chemical vapour deposition, a fragment of one or the product of its earlier exchanges, and the other a co-reactant, etchant, by-product or radical that it may meet. Such reactions run where doses overlap, and are only analogues of those on a surface. The reaction was listed by rule, so the same pair may react faster in another way, and its molecules may never have been made. Each is taken as a monomer, though some, such as BH3 and many of Al's, dimerise. Formulas show which atoms are joined, and no multiple bonds.", "method": {"program": "PySCF 2.15.1, in Gaussian basis sets with density fitting. Elements beyond Kr have scalar-relativistic core potentials, and lighter ones no relativity.", "search": "The learned potential OrbMol-v2 searched each molecule's shapes, conformers and spins. It sought the path from random guesses with the bonds half made, and by drawing the free molecules together, and followed each saddle down on both sides. Isomers of one complex are taken to interconvert freely.", "structures": "The lowest few forms of each molecule and the lowest path's saddles were relaxed in ωB97X-D3(BJ), in def2-TZVP with def2-SVP on C and H. So were that path's intermediates, and the reactants' complex and the deepest one where the potential binds them by over 34 kJ/mol, in one whole spin. That functional also gave the harmonic vibrations (by finite differences), the dipoles, the Mayer bond orders and the Hirshfeld charges, whose free atoms are spherical, spin-restricted Hartree–Fock ones.", "energies": "Single points on those structures in def2-TZVPD, with no counterpoise correction. ωB97M-V is the main method, and each molecule has the spin that is lowest in it. Open shells are unrestricted, and so is a singlet saddle, pair's complex or molecule with a partly filled d shell, where ωB97X-D3(BJ) finds that lower. Those states were tested for stability only in that functional, from which the others start. The d⁰ molecules of Cr, Ru and Os were tested too, unless a doubt says otherwise, but are taken as open shells only where all four functionals prefer that by 8 kJ/mol or more, since exact exchange favours it. Other singlet molecules are restricted and untested. r²SCAN has no exact exchange, and usually puts barriers too low. Spin–orbit coupling is left out, but for the levels of free O, OH and halogen atoms, which are from separate first-order PBE0 runs in our DFT code.", "CCSD(T)": "On restricted Hartree–Fock orbitals with a frozen core, in def2-TZVPP, plus MP2's change on going to def2-QZVPP. It isn't extrapolated to a complete basis. Transition metals' outer s and p shells, and the d shells of Ga to Br and In to I, are correlated in these valence bases with no counterpoise correction, which overbinds their saddles and complexes (by up to 26 kJ/mol, or 39%, in a few tests in MP2).", "thermal_terms": "Ideal gases at 1 bar, of rigid rotors with unscaled harmonic vibrations, each in one conformer. The entropy of modes under about 100 cm⁻¹ is damped by Grimme's formula. All the methods share these terms.", "rates": "Transition-state theory from the free reactants over each saddle, with Eckart's tunnelling. That is in series with their meeting, as hard spheres 5 Å across, and with the products' parting, by detailed balance with such a meeting (or for a single product, with its falling apart at kT/h). They're forward rates, in the limit of high pressure, with any complex in a steady state. An error of 10 kJ/mol changes one eightfold at 300 °C. The shared entropies' error can be tenfold too, and isn't in the spread."}, "known_errors": ["Against measurements on small molecules, ωB97M-V missed three of our five marks. Its reaction enthalpies are off by 7 kJ/mol on average (8%) in 27 cases with no transition metal, which passed, and by 20 (24%) in 14 with one, which missed. Its 16 rates of abstraction are off threefold on average, which passed. Its 12 other rates are off twentyfold, and their changes between like cases by 106%, which missed. The worst are its only two of transition metals: Ti(NMe2)4 with NH3 is ten million times too slow, for no known reason, and Fe(CO)4 with H2, which changes spin, 20,000 times too fast. Its 20 activation energies are off by 7 kJ/mol (42%), which missed. In that order CCSD(T), which lacks that Ti case, is off by 6%, 16%, elevenfold, eightfold and 21%. Four more cases have no calculated rate. Nearly all the rates are of silanes and germanes, and none is of Mo, W, Ru, Rh or Ir, nor of an exchange between centres, a silylation, an addition to an oxo or a transfer of O.", "In 47 random cases with a rate, most of them small, a separate search from other random starts gave one over ten times higher in 1 (2%), by 300,000 times, and over ten times lower in 2.", "DFT refines only the potential's lowest saddle for a stage, unless that fails. "], "molecules": {"Al(CH3)2Cl": {"spin": "singlet", "reacting_bonds": ["Al–C 1.94 Å, order 1.10"], "charges_e": ["Al +0.58"], "dipole_D": 2.18, "symmetry_number": 2}, "SiH2Cl2": {"spin": "singlet", "reacting_bonds": ["Si–H 1.47 Å, order 0.94"], "charges_e": ["Si +0.35"], "dipole_D": 1.23, "symmetry_number": 2}, "AlH(CH3)Cl": {"spin": "singlet", "reacting_bonds": ["Al–H 1.58 Å, order 0.95"], "charges_e": ["Al +0.55"], "dipole_D": 1.95, "symmetry_number": 1}, "SiHCl2CH3": {"spin": "singlet", "reacting_bonds": ["Si–C 1.85 Å, order 1.15"], "charges_e": ["Si +0.36"], "dipole_D": 2.09, "symmetry_number": 1}}, "reaction_enthalpy_at_298_K_kJ_mol": {"ωB97M-V": -11.4, "PW6B95-D3(BJ)": -10.0, "PBE0-D3(BJ)": -11.2, "r²SCAN-D4": -10.2, "CCSD(T)": -9.8, "range": "1.6 kJ/mol, 15% of their mean size", "signs": "agree"}, "of_which_zero_point_kJ_mol": -0.4, "reaction_entropy_at_298_K_J_mol_K": 0.5, "ωB97M-V_reaction_free_energy_at_1_bar_kJ_mol": {"100 °C": -11.9, "200 °C": -12.5, "300 °C": -13.2, "400 °C": -14.0}, "paths": [{"whole_spin": "singlet", "tries": 128, "path": "The lowest found. A lower one may exist.", "stages": [{"saddle_between": "the reactants' complex and the products' complex, by descents on the potential, whose saddle is like this one", "imaginary_mode_cm-1": "164i", "enthalpy_over_the_free_reactants_at_298_K_kJ_mol": {"ωB97M-V": 80.0, "PW6B95-D3(BJ)": 69.0, "PBE0-D3(BJ)": 62.8, "r²SCAN-D4": 64.6, "CCSD(T)": 82.8, "range": "20.0 kJ/mol, 28% of their mean size", "signs": "agree"}, "of_which_zero_point_kJ_mol": 10.6, "entropy_at_298_K_J_mol_K": -191.8, "parting": ["Al–C 2.06 Å, order 0.64", "Si–H 1.60 Å, order 0.52"], "forming": ["Al–H 1.69 Å, order 0.40", "Si–C 2.22 Å, order 0.57"], "other_bonds_between_the_two": ["Al–Si 2.58 Å, order 0.30"], "charge_on_the_first_reactants_atoms_e": 0.06, "structure_Å": "Al 0.00 0.00 0.00; C 1.78 0.30 0.99; H 2.79 -0.02 0.71; H 1.77 0.62 2.04; H 1.63 1.24 0.41; C 0.12 0.01 -1.92; H -0.82 -0.35 -2.38; H 0.94 -0.62 -2.28; H 0.29 1.04 -2.29; Cl -1.44 1.05 1.13; Cl 2.11 -2.80 -0.25; Si 1.24 -1.83 1.33; H -0.14 -1.59 0.56; H 2.31 -1.65 2.33; Cl 0.07 -3.08 2.51"}], "lowest_complexes_found": [{"what": "the products' complex", "enthalpy_over_the_free_reactants_at_298_K_kJ_mol": {"ωB97M-V": -49.3, "PW6B95-D3(BJ)": -49.8, "PBE0-D3(BJ)": -50.7, "r²SCAN-D4": -47.3, "range": "3.4 kJ/mol, 7% of their mean size", "signs": "agree"}, "entropy_at_298_K_J_mol_K": -165.4, "parting": ["Al–C 4.49 Å, order 0.00", "Si–H 3.68 Å, order 0.00"], "forming": ["Al–H 1.58 Å, order 0.96", "Si–C 1.84 Å, order 1.18"], "other_bonds_between_the_two": ["Al–Cl 2.51 Å, order 0.36"], "charge_on_the_first_reactants_atoms_e": -0.06}, {"what": "the reactants' complex", "enthalpy_over_the_free_reactants_at_298_K_kJ_mol": {"ωB97M-V": -32.5, "PW6B95-D3(BJ)": -33.8, "PBE0-D3(BJ)": -33.4, "r²SCAN-D4": -30.5, "range": "3.3 kJ/mol, 10% of their mean size", "signs": "agree"}, "entropy_at_298_K_J_mol_K": -158.2, "parting": ["Al–C 1.94 Å, order 1.10", "Si–H 1.47 Å, order 0.95"], "forming": ["Al–H 3.44 Å, order 0.00", "Si–C 4.14 Å, order 0.00"], "other_bonds_between_the_two": ["Al–Cl 2.55 Å, order 0.32"], "charge_on_the_first_reactants_atoms_e": -0.17}]}], "rates": {"°C": [100, 200, 300, 400], "log10_rate_constant_cm3_per_molecule_and_s": {"ωB97M-V": [-27.7, -25.1, -23.5, -22.3], "PW6B95-D3(BJ)": [-26.1, -23.9, -22.5, -21.4], "PBE0-D3(BJ)": [-25.2, -23.2, -21.9, -21.0], "r²SCAN-D4": [-25.5, -23.4, -22.1, -21.1], "CCSD(T)": [-28.1, -25.5, -23.7, -22.5], "range": [2.9, 2.3, 1.8, 1.5]}, "ωB97M-V_log10_chance_per_collision": [-18.2, -15.7, -14.1, -12.9], "ωB97M-V_limited_at_300_°C_by": "a saddle", "ωB97M-V_tunnelling_factor_at_the_highest_saddle": [1.0, 1.0, 1.0, 1.0]}, "run_times": ["search over shapes, conformers and spins, with the learned potential OrbMol-v2, 4 runs (5 to 10 atoms): 13 to 28 s each on 4 vCPUs (AMD EPYC, Intel Xeon).", "ωB97X-D3(BJ) relaxations and vibrations, and single points in four functionals, in PySCF, 4 runs (5 to 10 atoms): 58 to 168 s each on 4 vCPUs (AMD EPYC).", "search for a reaction's path, with the learned potential OrbMol-v2, 2 runs (15 atoms): 282 to 386 s each on 16 vCPUs (AMD EPYC).", "ωB97X-D3(BJ) saddle search and vibrations, and single points in four functionals, in PySCF (15 atoms): 1,066 s on 8 vCPUs (AMD EPYC).", "ωB97X-D3(BJ) relaxation of a complex, its vibrations, and single points in four functionals, in PySCF, 2 runs (15 atoms): 740 to 1,077 s each on 8 vCPUs (AMD EPYC, Intel Xeon).", "CCSD(T) in a triple-zeta basis, and MP2 in that and a quadruple-zeta one, in PySCF (15 atoms): 1,358 s on 16 vCPUs (AMD EPYC).", "CCSD(T) in a triple-zeta basis, and MP2 in that and a quadruple-zeta one, in PySCF, 2 runs (8 to 10 atoms): 167 to 189 s each on 8 vCPUs (AMD EPYC).", "CCSD(T) in a triple-zeta basis, and MP2 in that and a quadruple-zeta one, in PySCF, 2 runs (5 to 7 atoms): 56 to 63 s each on 4 vCPUs (AMD EPYC)."]}